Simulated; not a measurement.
{"reaction": "CH3CH2SH + cyclo[NHSiH2NHSiH2] → CH3CH2SSiH2NHSiH2NH2", "site": "cyclo[NHSiH2NHSiH2] stands for a silazane ring of two Si. The surface is silicon nitride.", "what": "Exchange, which opens the ring. It breaks H–S and Si–N, and makes H–N and Si–S.", "about": "In area-selective deposition, unwanted growth often starts at a few sites or flaws of the surface that should stay bare. This is one first reaction at such a site, of a precursor, a fragment of one, an inhibitor, a co-reactant or a by-product. The second reactant is a small molecule that stands for one site of a surface, and its other groups only cap the bonds that would go on into the solid. It's free in the gas, so it lacks the solid's stiffness, crowding and neighbouring sites, and a cap that bends round and binds can set a value or a trend. Each molecule is taken as a monomer, though some dimerise, as many of Al's do. The entropies and rates are those of two free molecules, so they don't give a chance of sticking to a surface. The reaction was listed by rule, so the same pair may react faster in another way, and its molecules may never have been made. A complex may be held by a cap, and needn't be the lowest. Formulas show which atoms were joined at the start, and no multiple bonds.", "method": {"program": "PySCF 2.15.1, in Gaussian basis sets with density fitting. Elements beyond Kr have scalar-relativistic core potentials, and lighter ones no relativity.", "search": "The learned potential OrbMol-v2 searched each molecule's shapes, conformers and spins. It sought the path from random guesses with the bonds half made, and by drawing the free molecules together, and followed each saddle down on both sides. Isomers of one complex are taken to interconvert freely.", "structures": "The lowest few forms of each molecule and the lowest path's saddles were relaxed in ωB97X-D3(BJ), in def2-TZVP with def2-SVP on C and H. So were that path's intermediates, and the reactants' complex and the deepest one where the potential binds them by over 34 kJ/mol, in one whole spin. That functional also gave the harmonic vibrations (by finite differences), the dipoles, the Mayer bond orders and the Hirshfeld charges, whose free atoms are spherical, spin-restricted Hartree–Fock ones.", "energies": "Single points on those structures in def2-TZVPD, with no counterpoise correction. ωB97M-V is the main method, and each molecule has the spin that is lowest in it. Open shells are unrestricted, and so is a singlet saddle, pair's complex or molecule with a partly filled d shell, where ωB97X-D3(BJ) finds that lower. Those states were tested for stability only in that functional, from which the others start. The d⁰ molecules of Cr, Ru and Os were tested too, unless a doubt says otherwise, but are taken as open shells only where all four functionals prefer that by 8 kJ/mol or more, since exact exchange favours it. Other singlet molecules are restricted and untested. r²SCAN has no exact exchange, and usually puts barriers too low. Spin–orbit coupling is left out, but for the levels of free O, OH and halogen atoms, which are from separate first-order PBE0 runs in our DFT code.", "CCSD(T)": "On restricted Hartree–Fock orbitals with a frozen core, in def2-TZVPP, plus MP2's change on going to def2-QZVPP. It isn't extrapolated to a complete basis. Transition metals' outer s and p shells, and the d shells of Ga to Br and In to I, are correlated in these valence bases with no counterpoise correction, which overbinds their saddles and complexes (by up to 26 kJ/mol, or 39%, in a few tests in MP2).", "thermal_terms": "Ideal gases at 1 bar, of rigid rotors with unscaled harmonic vibrations, each in one conformer. The entropy of modes under about 100 cm⁻¹ is damped by Grimme's formula. All the methods share these terms.", "rates": "Transition-state theory from the free reactants over each saddle, with Eckart's tunnelling. That is in series with their meeting, as hard spheres 5 Å across, and with the products' parting, by detailed balance with such a meeting (or for a single product, with its falling apart at kT/h). They're forward rates, in the limit of high pressure, with any complex in a steady state. An error of 10 kJ/mol changes one eightfold at 300 °C. The shared entropies' error can be tenfold too, and isn't in the spread."}, "known_errors": ["Against measurements on small molecules, ωB97M-V missed three of our five marks. Its reaction enthalpies are off by 7 kJ/mol on average (8%) in 27 cases with no transition metal, which passed, and by 20 (24%) in 14 with one, which missed. Its 16 rates of abstraction are off threefold on average, which passed. Its 12 other rates are off twentyfold, and their changes between like cases by 106%, which missed. The worst are its only two of transition metals: Ti(NMe2)4 with NH3 is ten million times too slow, for no known reason, and Fe(CO)4 with H2, which changes spin, 20,000 times too fast. Its 20 activation energies are off by 7 kJ/mol (42%), which missed. In that order CCSD(T), which lacks that Ti case, is off by 6%, 16%, elevenfold, eightfold and 21%. Four more cases have no calculated rate. Nearly all the rates are of silanes and germanes, and none is of Mo, W, Ru, Rh or Ir, nor of an exchange between centres, a silylation, an addition to an oxo or a transfer of O.", "In 47 random cases with a rate, most of them small, a separate search from other random starts gave one over ten times higher in 1 (2%), by 300,000 times, and over ten times lower in 2.", "DFT refines only the potential's lowest saddle for a stage, unless that fails. ", "No site's model was checked against a measurement on a surface. So a small difference between two sites may be chance."], "molecules": {"CH3CH2SH": {"spin": "singlet", "reacting_bonds": ["H–S 1.34 Å, order 0.97"], "dipole_D": 1.69, "symmetry_number": 1}, "cyclo[NHSiH2NHSiH2]": {"spin": "singlet", "reacting_bonds": ["Si–N 1.73 Å, order 1.05"], "charges_e": ["Si +0.42"], "dipole_D": 0.0, "symmetry_number": 4}, "CH3CH2SSiH2NHSiH2NH2": {"spin": "singlet", "reacting_bonds": ["H–N 1.01 Å, order 0.95", "Si–S 2.12 Å, order 1.13"], "charges_e": ["Si +0.33"], "dipole_D": 1.33, "symmetry_number": 1}}, "the_parted_bond_in_the_product": "H–S 3.37 Å, order 0.00", "reaction_enthalpy_at_298_K_kJ_mol": {"ωB97M-V": -90.8, "PW6B95-D3(BJ)": -87.2, "PBE0-D3(BJ)": -98.5, "r²SCAN-D4": -96.0, "CCSD(T)": -89.8, "range": "11.3 kJ/mol, 12% of their mean size", "signs": "agree"}, "of_which_zero_point_kJ_mol": 10.7, "reaction_entropy_at_298_K_J_mol_K": -145.9, "ωB97M-V_reaction_free_energy_at_1_bar_kJ_mol": {"100 °C": -35.3, "200 °C": -19.3, "300 °C": -3.3, "400 °C": 12.7}, "paths": [{"whole_spin": "singlet", "tries": 176, "path": "The lowest found. A lower one may exist.", "stages": [{"imaginary_mode_cm-1": "1302i", "enthalpy_over_the_free_reactants_at_298_K_kJ_mol": {"ωB97M-V": 93.1, "PW6B95-D3(BJ)": 84.7, "PBE0-D3(BJ)": 68.2, "r²SCAN-D4": 67.0, "CCSD(T)": 95.1, "range": "28.1 kJ/mol, 34% of their mean size", "signs": "agree"}, "of_which_zero_point_kJ_mol": 0.1, "entropy_at_298_K_J_mol_K": -176.3, "parting": ["H–S 1.57 Å, order 0.61", "Si–N 1.89 Å, order 0.78"], "forming": ["H–N 1.37 Å, order 0.32", "Si–S 2.55 Å, order 0.56"], "charge_on_the_first_reactants_atoms_e": 0.04, "structure_Å": "C 0.00 0.00 0.00; H 1.08 0.12 0.18; H -0.42 1.01 -0.18; H -0.46 -0.40 0.92; C -0.24 -0.92 -1.19; H 0.19 -0.49 -2.11; H 0.23 -1.90 -1.03; S -2.00 -1.23 -1.53; H -2.70 -0.35 -0.42; N -3.49 0.77 -0.34; H -4.42 0.38 -0.41; Si -3.29 2.41 0.26; H -2.43 2.52 1.47; H -4.60 3.05 0.57; N -2.54 2.80 -1.22; H -1.94 3.55 -1.50; Si -2.65 1.20 -1.98; H -1.34 1.19 -2.70; H -3.72 1.01 -2.99"}]}], "rates": {"°C": [100, 200, 300, 400], "log10_rate_constant_cm3_per_molecule_and_s": {"ωB97M-V": [-28.2, -25.6, -23.8, -22.5], "PW6B95-D3(BJ)": [-27.0, -24.6, -23.0, -21.9], "PBE0-D3(BJ)": [-24.7, -22.8, -21.5, -20.6], "r²SCAN-D4": [-24.5, -22.7, -21.4, -20.5], "CCSD(T)": [-28.5, -25.8, -24.0, -22.7], "range": [4.0, 3.1, 2.6, 2.2]}, "ωB97M-V_log10_chance_per_collision": [-18.7, -16.2, -14.5, -13.2], "ωB97M-V_limited_at_300_°C_by": "a saddle", "ωB97M-V_tunnelling_factor_at_the_highest_saddle": [3.7, 2.1, 1.6, 1.4]}, "doubts": ["Some of these results are doubtful; see the notes after them."], "notes_on_the_results": {"doubts": ["cyclo[NHSiH2NHSiH2] has an imaginary mode, of 164i cm⁻¹, which is counted as real. A lower structure may lie near."]}, "run_times": ["search over shapes, conformers and spins, with the learned potential OrbMol-v2, 3 runs (9 to 19 atoms): 21 to 108 s each on 4 vCPUs (AMD EPYC).", "ωB97X-D3(BJ) relaxations and vibrations, and single points in four functionals, in PySCF (9 atoms): 141 s on 4 vCPUs (AMD EPYC).", "ωB97X-D3(BJ) relaxations and vibrations, and single points in four functionals, in PySCF, 2 runs (10 to 19 atoms): 187 to 931 s each on 8 vCPUs (AMD EPYC).", "search for a reaction's path, with the learned potential OrbMol-v2, 2 runs (19 atoms): 233 to 470 s each on 16 vCPUs (AMD EPYC, Intel Xeon).", "ωB97X-D3(BJ) saddle search and vibrations, and single points in four functionals, in PySCF (19 atoms): 1,081 s on 8 vCPUs (AMD EPYC).", "CCSD(T) in a triple-zeta basis, and MP2 in that and a quadruple-zeta one, in PySCF, 2 runs (19 atoms): 3,759 to 4,128 s each on 16 vCPUs (AMD EPYC).", "CCSD(T) in a triple-zeta basis, and MP2 in that and a quadruple-zeta one, in PySCF (9 atoms): 85 s on 4 vCPUs (AMD EPYC).", "CCSD(T) in a triple-zeta basis, and MP2 in that and a quadruple-zeta one, in PySCF (10 atoms): 264 s on 8 vCPUs (AMD EPYC)."]}